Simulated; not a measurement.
{"property": "wetting of a surface by a metal: the energies of its first pseudomorphic layers", "metal": "Ti", "substrate": "Au(111)", "series": ["Whole layers on Au(111), by the metal", "Whole layers of Ti, by the substrate"], "slab": "The slab was cut from the bulk crystal, and its lowest 2 atoms are held. Its cell has 8 atoms.", "method": "Plane-wave PAW DFT, with a dipole correction, a 17×17 k-mesh and 0.15 eV of Gaussian smearing, from which the energies are extrapolated to none. r²SCAN+rVV10 (cutoff 450 eV) chose the structures. PBEsol (420 eV), rev-vdW-DF2 (420 eV) and RPBE (420 eV) relaxed those again wherever they give a value, with no wider search. Each of these has its own lattice constant. In the DFT code each final energy had a search for lower electronic states with collinear spins, which doesn't try every magnetic order. There is no spin–orbit, zero-point or thermal term, and no vibrations were calculated. The free atom is in each method's lowest state, which needn't be the real atom's.", "search": "Each layer has one atom in the face's smallest cell. It was relaxed from each deep hollow of the best stack so far. Each method then relaxed the best again from a shifted start with no symmetry, while the other places may be saddles. The buried layer began as the first, with its atom and the substrate's top one swapped. The face's smallest cell allows nothing with a longer period, such as a slightly denser or looser layer, a dislocation, a ripple, or an alloy or antiferromagnetic order within a layer, any of which could lie lower. The clean face is unreconstructed too, which favours wetting where the real one reconstructs.", "definitions": "A layer's energy is the best stack's with it less the best without it, for each atom, over the unstrained bulk metal. If the first is negative, a whole layer is lower than large islands on this bare surface, so the metal wets it in equilibrium. If it's positive, this pseudomorphic layer alone doesn't wet.", "known_errors": "This method missed our own mark against measurements. In r²SCAN+rVV10 the first layer's sign gave the observed growth in 29 of 35 pairs, and wrongly said 'wets' in 1 and 'does not wet' in 5, while guessing that metals alone are wetted gets 29. Most of the latter misses are cobalt's. Real growth needn't be in equilibrium, and no nitride or carbide was among those pairs. On twelve of their own faces, metals' layers, which should be zero, were within 0.04 eV of it (about 1% of their cohesive energies). The smallest cell can hold a layer that isn't stable. Growing a stack layer by layer can miss a lower one. ", "layers'_energies_over_the_bulk_metal_eV": {"layer 1": {"r²SCAN+rVV10": 0.26, "PBEsol": 0.29, "rev-vdW-DF2": 0.3, "RPBE": 0.39}, "layer 2": {"r²SCAN+rVV10": -0.29, "PBEsol": -0.23, "rev-vdW-DF2": -0.25, "RPBE": -0.26}, "layer 3": {"r²SCAN+rVV10": 0.13, "PBEsol": 0.08, "rev-vdW-DF2": 0.08, "RPBE": 0.11}}, "agreement_on_the_sign": {"layer 1": "all 4 methods agree", "layer 2": "all 4 methods agree", "layer 3": "all 4 methods agree"}, "first_layer's_change_of_the_surface_energy_J_per_m2": {"r²SCAN+rVV10": 0.58, "PBEsol": 0.65, "rev-vdW-DF2": 0.64, "RPBE": 0.81}, "first_layer's_binding_against_free_atoms_eV": {"r²SCAN+rVV10": 4.61, "PBEsol": 5.53, "rev-vdW-DF2": 5.09, "RPBE": 4.42}, "first_layer_buried_under_the_substrate's_top_layer_over_lying_on_it_eV": {"r²SCAN+rVV10": -0.9, "PBEsol": -0.99, "rev-vdW-DF2": -1.0, "RPBE": -1.03}, "free_atom's_unpaired_electrons": {"r²SCAN+rVV10": 4.0, "PBEsol": 4.0, "rev-vdW-DF2": 3.5, "RPBE": 3.7}, "bulk_metal_cohesive_energy_eV": {"r²SCAN+rVV10": 4.87, "PBEsol": 5.82, "rev-vdW-DF2": 5.38, "RPBE": 4.81}, "in_r²SCAN+rVV10": {"surface_cell_ang": [[2.9, 0.0], [1.45, 2.511]], "bulk_metal": "hcp, with a = 2.928 Å and c = 4.625 Å", "principal_strains_of_the_layers_percent": {"against its own hcp (0001)": [-1.0, -1.0]}, "clean_slab": {"work_function_eV": 5.26}, "with 1 layer": {"neighbours_beneath_from_the_first_layer_up": ["3 Au at 2.76 Å, and straight above Au at a depth of 7.02 Å"], "top_layer's_other_places_over_this_one_eV": {"3 Au at 2.77 Å, and straight above Au at a depth of 4.65 Å": 0.03}, "bader_charges_from_the_first_layer_up_e": [0.54], "Hirshfeld_moments_from_the_first_layer_up_muB": [1.07], "top_layer's_d_band_centre_within_-10_to_8_eV_of_the_Fermi_level_eV": 1.02, "work_function_eV": 4.41, "atoms_ang": ["Au 1.450 0.837 2.000", "Au 2.900 1.674 4.368", "Au 0.000 0.000 6.730", "Au 1.450 0.838 9.101", "Au 2.900 1.675 11.472", "Au 0.000 0.001 13.844", "Au 1.450 0.838 16.231", "Au 2.900 1.675 18.664", "Ti 4.349 2.512 20.862"]}, "with 2 layers": {"neighbours_beneath_from_the_first_layer_up": ["3 Au at 2.78 Å, and straight above Au at a depth of 7.04 Å", "3 Ti at 2.74 Å, and straight above Au at a depth of 6.82 Å"], "top_layer's_other_places_over_this_one_eV": {"3 Ti at 2.76 Å, and straight above Au at a depth of 4.42 Å": 0.04}, "Hirshfeld_moments_from_the_first_layer_up_muB": [0.34, -1.35], "top_layer's_d_band_centre_within_-10_to_8_eV_of_the_Fermi_level_eV": 1.26, "work_function_eV": 4.12, "atoms_ang": ["Au 1.450 0.837 2.000", "Au 2.900 1.674 4.368", "Au 0.000 0.001 6.730", "Au 1.450 0.838 9.102", "Au 2.901 1.676 11.473", "Au 0.001 0.003 13.847", "Au 1.451 0.840 16.237", "Au 2.901 1.677 18.675", "Ti 4.351 2.515 20.889", "Ti 5.801 3.352 23.058"]}, "with 3 layers": {"neighbours_beneath_from_the_first_layer_up": ["3 Au at 2.77 Å, and straight above Au at a depth of 7.03 Å", "1 Ti at 2.83 Å and 2 Ti at 2.84 Å, and straight above Au at a depth of 6.93 Å", "3 Ti at 2.81 Å, and straight above Ti at a depth of 4.54 Å"], "top_layer's_other_places_over_this_one_eV": {"3 Ti at 2.82 Å, and straight above Au at a depth of 6.77 Å": 0.02}, "Hirshfeld_moments_from_the_first_layer_up_muB": [-0.13, 0.1, -1.28], "top_layer's_d_band_centre_within_-10_to_8_eV_of_the_Fermi_level_eV": 1.25, "work_function_eV": 4.15, "atoms_ang": ["Au 1.450 0.837 2.000", "Au 2.900 1.674 4.368", "Au -0.003 0.000 6.730", "Au 1.442 0.838 9.102", "Au 2.888 1.675 11.472", "Au -0.016 0.002 13.846", "Au 1.430 0.839 16.234", "Au 2.878 1.677 18.669", "Ti 4.327 2.514 20.880", "Ti 5.777 3.352 23.168", "Ti 8.677 5.027 25.425"]}, "with the buried layer": {"top_atoms_ang": ["Au -0.006 0.005 13.869", "Au 1.443 0.844 16.301", "Ti 2.893 1.681 18.510", "Au 5.792 3.355 20.702"]}}, "run_times": ["r²SCAN+rVV10 relaxation of a bulk metal in the DFT code, 2 runs (1 to 2 atoms): 8 to 12 s each on 8 vCPUs (AMD EPYC).", "r²SCAN+rVV10 relaxation of a clean slab (8 atoms): 70 s on 16 vCPUs (AMD EPYC).", "r²SCAN+rVV10 relaxation of whole layers, with the search for lower states, in the DFT code, 8 runs (9 to 11 atoms): 157 to 582 s each on 8 vCPUs (AMD EPYC).", "r²SCAN+rVV10 relaxation of whole layers from a shifted start, with no symmetry, in the DFT code, 4 runs (9 to 11 atoms): 100 to 145 s each on 8 vCPUs (AMD EPYC).", "PBEsol relaxation of a bulk metal in the DFT code, 2 runs (1 to 2 atoms): 7 to 9 s each on 8 vCPUs (AMD EPYC).", "PBEsol relaxation of a clean slab (8 atoms): 6 s on 16 vCPUs (AMD EPYC).", "PBEsol relaxation of whole layers, with the search for lower states, in the DFT code, 4 runs (9 to 11 atoms): 120 to 253 s each on 8 vCPUs (AMD EPYC).", "PBEsol relaxation of whole layers from a shifted start, with no symmetry, in the DFT code, 4 runs (9 to 11 atoms): 64 to 128 s each on 8 vCPUs (AMD EPYC).", "rev-vdW-DF2 relaxation of a bulk metal in the DFT code, 2 runs (1 to 2 atoms): 7 to 9 s each on 8 vCPUs (AMD EPYC).", "rev-vdW-DF2 relaxation of a clean slab (8 atoms): 6 s on 16 vCPUs (AMD EPYC).", "rev-vdW-DF2 relaxation of whole layers, with the search for lower states, in the DFT code, 4 runs (9 to 11 atoms): 125 to 223 s each on 8 vCPUs (AMD EPYC).", "rev-vdW-DF2 relaxation of whole layers from a shifted start, with no symmetry, in the DFT code, 4 runs (9 to 11 atoms): 79 to 147 s each on 8 vCPUs (AMD EPYC).", "RPBE relaxation of a bulk metal in the DFT code, 2 runs (1 to 2 atoms): 7 to 9 s each on 8 vCPUs (AMD EPYC).", "RPBE relaxation of a clean slab (8 atoms): 7 s on 16 vCPUs (AMD EPYC).", "RPBE relaxation of whole layers, with the search for lower states, in the DFT code, 4 runs (9 to 11 atoms): 118 to 342 s each on 8 vCPUs (AMD EPYC).", "RPBE relaxation of whole layers from a shifted start, with no symmetry, in the DFT code, 4 runs (9 to 11 atoms): 55 to 128 s each on 8 vCPUs (AMD EPYC).", "r²SCAN+rVV10 single point of a clean slab, with the search for lower states, in the DFT code (8 atoms): 63 s on 16 vCPUs (AMD EPYC).", "r²SCAN+rVV10 states of a free atom in the DFT code (1 atoms): 146 s on 8 vCPUs (AMD EPYC).", "PBEsol single point of a clean slab, with the search for lower states, in the DFT code (8 atoms): 35 s on 16 vCPUs (AMD EPYC).", "PBEsol states of a free atom in the DFT code (1 atoms): 24 s on 8 vCPUs (AMD EPYC).", "rev-vdW-DF2 single point of a clean slab, with the search for lower states, in the DFT code (8 atoms): 36 s on 16 vCPUs (AMD EPYC).", "rev-vdW-DF2 states of a free atom in the DFT code (1 atoms): 72 s on 8 vCPUs (AMD EPYC).", "RPBE single point of a clean slab, with the search for lower states, in the DFT code (8 atoms): 32 s on 16 vCPUs (AMD EPYC).", "RPBE states of a free atom in the DFT code (1 atoms): 65 s on 8 vCPUs (AMD EPYC)."]}